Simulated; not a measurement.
{"formula": "SrNi2S3", "space_group": "P4_12_12", "property": "Bader charges", "method": {"name": "r²SCAN, with Bader's analysis of the density", "program": "our DFT code", "known_error": "In our tests on over 100 crystals, our DFT code's and VASP's mean charges of an element differed by 0.01 e in the median, and by about 0.3 e at most, in perchlorates, where our DFT code's match a calculation with all the electrons."}, "notes": ["Sites are numbered by element in the order of the structure's list, and are given only where an element's atoms differ by 0.05 e or more.", "A Bader charge is not an oxidation state: in a salt it's usually smaller, and in an alloy it also counts how the atoms share the space.", "Our own script averages the atoms' charges, and gives any maximum of the density on a bond between two like atoms of a non-metal or metalloid to those atoms."], "values": {"mean_charges_e": {"Sr": 1.56, "Ni": 0.5, "S": -0.86}, "charges_of_unlike_sites_e": {"S1": -0.58, "S2": -0.99}, "mean_basin_volumes_Å3": {"Sr": 20.1, "Ni": 13.9, "S": 24.2}}, "structure": {"cell": {"a": 6.4, "c": 11.767}, "sites": [["Sr", "4a", 0.2028, 0.2028, 0], ["Ni", "8b", 0.0021, 0.2502, 0.3754], ["S", "4a", 0.7475, 0.7475, 0], ["S", "8b", 0.1927, 0.2516, 0.7476]], "relaxed_in": "r²SCAN", "starting_structure": "a guess, made by putting other elements into a known structure and scaling its cell"}, "ground_state": {"method": "r²SCAN", "program": "our DFT code", "energy_above_hull_meV_per_atom": 83, "magnetic_order": "none"}, "notes_on_the_results": {"notes": ["The remaining notes are on the crystal's structure and ground state.", "At its size, the gap in r²SCAN is typically 20 to 40% too narrow, by our tests, and can be under half the real one."]}, "run_times": {"this_property": ["Our DFT code, r²SCAN single point with Bader charges (24 atoms, 96 k-points): 74 s on 4 vCPUs (AMD EPYC)."]}}